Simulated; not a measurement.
{"title": "Electromigration barriers: the Mo interstitial in Al8Mo3", "crystal": {"formula": "Al8Mo3", "structure": "space group C2/m", "space group": "C2/m (12)", "r²SCAN conventional cell's edges in Å, and its angles": [9.175, 3.632, 10.029, 90.0, 100.899, 90.0]}, "method": "Plane-wave PAW DFT in our DFT code, in a periodic cell of 99 sites, at the perfect crystal's lattice at 0 K, with no spin–orbit coupling or zero-point energy. The learned potential PET-MAD proposed the starting structures, and gives none of the values. Structures and vibrations are r²SCAN's, without spin, with 0.25 eV of Gaussian smearing and k-points about 0.25 Å⁻¹ apart. Energies are single points on an interpolated mesh that is three times as fine, extrapolated from 0.15 eV of smearing to none, each with a search for lower electronic and magnetic states at 0.38 Å⁻¹. PBEsol and RPBE take those structures, scaled to their own volumes of the crystal. The smooth cutoff's middle is 450 eV in r²SCAN and 360 eV in the others. Each energy is corrected to zero pressure, by r²SCAN's stress and bulk modulus. The vibrations of form 2, form 3, form 4 and the saddle of hop 5 were run separately, in 42 minutes on an H100, and aren't among its listed runs.", "lab_check": "This method missed its lab check. The main method differed from the measured values of 12 energies of vacancies' formation and migration by 12% on average; 5 elements' activation energies of self-diffusion by 3% on average; 5 elements' diffusion coefficients at high temperatures by a factor of 6.9 on average (all too low); 7 tracers' activation energies in compounds by 27% on average (5 too high); and 4 tracers' diffusion coefficients in compounds by a factor of 110 on average (all too low). Those are in Al, Co, Cu, Mo, MoSi2, Ni2Si, Ni3Al, NiAl, TiAl and W, and we found no firm value for Ru, Rh or Ir. Only the compounds' tracers were outside our limits. Compounds were taken as exactly stoichiometric, though a slight excess of one element can move their energies by more than these misses.", "our_tests": "In r²SCAN, in five or six crystals of high symmetry, cells of over twice the size moved 24 single defects' formation energies by 2% on average (0.13 eV at most), and 10 vacancies' barriers by 2% (0.08 eV). One of those cells' 9 searches for an interstitial missed its lowest form, by 0.2 eV. Denser k-points moved such energies by under 1% on average, and prefactors by up to threefold. A second search, on another potential, repeated 20 of 20 defects' barriers, and VASP's single points differed on 13 by under 1% on average (0.04 eV at most). A search can still miss a lower form or route. ", "about": "As this defect travels it carries 1 Mo atom with it. A migration barrier is the highest saddle of the lowest route found on which the defect advances without end, over the lowest form that has the same atoms, which needn't lie on that route. How much it carries depends on its number too, so the activation energy adds its formation energy, with atoms taken from or given to the bulk. That is an effective energy at 300 °C, with the chemical potentials that the bulk's single defects set at the exact composition. Rates are from classical harmonic transition-state theory, with the forms in equilibrium with each other, and are poor for barriers under about 0.15 eV. All methods use r²SCAN's vibrations of all the free atoms, in which any mode under 1.0 THz counts as that, but for a saddle's unstable one. Diffusion is that of a walk on the listed hops. A hop with no prefactor of its own takes that of r²SCAN's limiting one, and a form with no vibrations of its own takes the entropy of r²SCAN's lowest. The walk's count of parallel paths can be threefold off. The temperatures stand for a working chip, an accelerated test and the hottest step in making its wiring, at zero pressure. The current's force isn't calculated here. Since a and c aren't at right angles, a route along either counts for both, by its component, and some other direction in their plane may have a higher barrier. Lengths are in Å, volumes in Å³, charges in e and moments in μB. Bader charges are rough, and are left out where the program found their basins unstable. In r²SCAN the Mo interstitial rests at 0 K as Mo on Al's site and Al interstitial, which is 0.29 eV lower, and its barrier counts from there.", "search": {"about": "The potential tried the extra atom's hops, alone and in exchange with a neighbour. The defect could have at most two further misplaced atoms or empty sites, within about 5 Å. It sought no saddle over 7 eV. r²SCAN screened the likely hops by single points, and refined the lowest routes by climbing-image elastic bands.", "on the potential": {"forms": 35, "elastic bands": 695}, "in r²SCAN": {"single points": 47, "relaxations": 9, "elastic bands": 8}}, "effective formation energy of its lowest form, eV": {"r²SCAN": 5.67, "PBEsol": 5.31, "RPBE": 4.99, "spread": "0.68 eV, or 13% of their mean size"}, "binding energy of form 1 against its parts far apart (Mo on Al's site and Al interstitial), in eV, positive if bound": {"r²SCAN": 0.28, "PBEsol": 0.14, "RPBE": 0.15}, "supercell": [[0.0, 10.8969, 0.0], [7.2788, 0.0, 9.8477], [6.4837, -5.4485, -9.8477]], "perfect crystal, in r²SCAN": {"Al": {}, "Mo": {}}, "forms, with energies over each method's lowest": [{"form": 1, "energy, eV": {"r²SCAN": 0.0, "PBEsol": 0.06, "RPBE": 0.09}, "in r²SCAN": {"parts": [{"part": "Mo on Al's site", "site's multiplicity and symmetry": "4, m", "neighbours": {"Mo": "2 at 2.59, 2 at 2.74", "Al": "1 at 2.61, 2 at 2.76, 1 at 2.79, 2 at 2.88, 1 at 2.92, 1 at 2.93"}}, {"part": "Al interstitial", "neighbours": {"Al": "2 at 2.30, 2 at 2.37", "Mo": "1 at 2.49, 1 at 2.59, 2 at 2.85"}}], "the parts' distances from each other, from an antisite's lattice site": [4.0], "other atoms far off any site, with that distance": [["Al", 0.62]], "structure": {"elements, in order": "Al72Mo28", "positions": [[6.4853, 7.2646, 0.8933], [3.7895, 7.2646, 1.6688], [12.4973, 1.8164, -2.1167], [7.626, 1.8162, -7.1501], [6.4326, 7.2644, 5.4757], [8.7274, 1.8161, -4.5061], [4.5201, 7.2647, 4.203], [7.2696, -1.8236, -0.8801], [6.501, 3.6446, 0.8708], [3.8877, 3.6221, 1.748], [9.851, -1.7361, -1.8135], [7.6458, -1.8335, -7.123], [6.0841, 3.5662, 7.2118], [8.8277, -1.8144, -4.5226], [4.9007, 3.5395, 4.4735], [11.7741, -0.1192, -0.8081], [11.0524, 5.4897, 0.9385], [8.4585, 5.4591, 1.7614], [7.9823, 5.4274, 8.0897], [5.7706, 5.4349, 2.7448], [3.4245, 5.4397, -2.7188], [7.0153, 4.9763, 5.3227], [9.5475, 5.4209, 4.5167], [7.2695, 5.456, -0.8801], [6.501, -0.0121, 0.8707], [3.8876, 0.0104, 1.7479], [9.8508, 5.3681, -1.8134], [7.6458, 5.4659, -7.123], [6.0843, 0.0659, 7.2115], [8.8278, 5.4468, -4.5227], [4.9008, 0.0929, 4.4734], [11.8005, -3.6324, -0.8476], [11.0886, 1.8162, 0.8407], [8.4893, 1.8163, 1.7485], [8.0114, 1.8161, 8.1198], [5.7858, 1.8162, 2.6634], [3.441, 1.8162, -2.7227], [6.9623, 1.8161, 5.3255], [9.5515, 1.8162, 4.4982], [2.6909, 3.6259, -0.8823], [1.9038, 9.1103, 0.8727], [5.7638, 3.6441, -8.0742], [5.3109, 3.6277, -1.767], [10.3638, 3.6226, 2.7103], [7.9914, 3.6056, -2.7081], [4.2568, 3.624, -4.5097], [6.8197, 3.6452, -5.3464], [11.7739, 3.7517, -0.8081], [11.0525, -1.8573, 0.9383], [8.4586, -1.8267, 1.7613], [7.9825, 9.102, 8.0899], [5.7705, 9.0944, 2.7446], [3.4246, -1.8072, -2.7189], [7.0153, 9.5525, 5.3226], [9.5475, -1.7884, 4.5166], [2.6909, 0.0066, -0.8823], [1.9038, 5.419, 0.8727], [5.7638, -0.0117, -8.0743], [5.311, 0.0047, -1.7669], [10.3638, 0.0099, 2.7102], [7.9916, 0.0269, -2.7079], [4.2569, 0.0084, -4.5097], [6.8197, -0.0128, -5.3465], [2.6749, 7.2647, -0.8955], [1.9104, 1.8162, 0.886], [5.7718, -3.6323, -8.0591], [5.3086, 7.2648, -1.7722], [10.3542, 7.2646, 2.786], [8.0137, -3.6323, -2.7179], [4.2554, 7.2647, -4.4892], [6.8231, -3.6323, -5.3247], [7.2816, 1.8164, -0.882], [0.0462, 7.2647, 0.0543], [6.1046, 1.8162, -3.367], [7.6969, 7.2647, 3.3301], [-0.0106, 3.6121, 0.0144], [6.1276, -1.8096, -3.3507], [7.6825, 3.5941, 3.3145], [4.5871, 5.443, -0.0136], [10.8445, 0.0758, -3.4918], [4.9653, 5.4506, -6.472], [-0.0106, 0.0202, 0.0145], [6.1274, 5.4421, -3.3506], [7.6825, 0.0383, 3.3144], [4.5846, 1.8162, -0.0051], [10.6867, -3.6325, -3.3468], [4.97, 1.8162, -6.4938], [9.1408, 3.6523, 0.0704], [8.8331, 3.5981, 6.5082], [3.0277, 9.1071, 3.3232], [4.5871, -1.8106, -0.0135], [10.8448, 3.5566, -3.4923], [4.9653, -1.8181, -6.4721], [9.141, -0.0198, 0.0701], [8.8331, 0.0343, 6.5082], [3.0276, 5.4221, 3.3234], [9.175, -3.6323, -0.0164], [8.8175, 7.2647, 6.4904], [3.0652, 1.8162, 3.351], [9.9034, 1.8168, -1.8225]]}}}, {"form": 2, "energy, eV": {"r²SCAN": 0.02, "PBEsol": 0.0, "RPBE": 0.0}, "in r²SCAN": {"parts": [{"part": "Mo on Al's site", "site's multiplicity and symmetry": "4, m"}, {"part": "Al interstitial", "neighbours": {"Al": "1 at 2.31, 1 at 2.34, 1 at 2.48", "Mo": "1 at 2.34, 1 at 2.48, 1 at 2.56, 1 at 2.84"}}], "the parts' distances from each other, from an antisite's lattice site": [1.48], "other atoms far off any site, with that distance": [["Mo", 0.87]], "its vibrations' entropy over form 1's, with thermal expansion, in k": -0.8, "its share of these defects at 300 °C": 0.23}}, {"form": 3, "energy, eV": {"r²SCAN": 0.05, "PBEsol": 0.07, "RPBE": 0.07}, "in r²SCAN": {"parts": [{"part": "Mo on Al's site", "site's multiplicity and symmetry": "4, m"}, {"part": "Al interstitial", "neighbours": {"Al": "1 at 2.29, 1 at 2.30, 2 at 2.39", "Mo": "1 at 2.51, 1 at 2.57, 1 at 2.85"}}], "the parts' distances from each other, from an antisite's lattice site": [3.93], "other atoms far off any site, with that distance": [["Al", 0.67]], "its vibrations' entropy over form 1's, with thermal expansion, in k": 0.2, "its share of these defects at 300 °C": 0.32}}, {"form": 4, "energy, eV": {"r²SCAN": 0.13, "PBEsol": 0.22, "RPBE": 0.2}, "in r²SCAN": {"parts": [{"part": "Mo on Al's site", "site's multiplicity and symmetry": "4, m"}, {"part": "Al interstitial", "neighbours": {"Al": "2 at 2.31, 1 at 2.37, 1 at 2.40", "Mo": "1 at 2.46, 1 at 2.66, 1 at 2.69, 1 at 2.87"}}], "the parts' distances from each other, from an antisite's lattice site": [3.13], "other atoms far off any site, with that distance": [["Al", 0.66]], "its vibrations' entropy over form 1's, with thermal expansion, in k": 0.4, "its share of these defects at 300 °C": 0.08}}, {"form": 5, "energy, eV": {"r²SCAN": 0.29, "PBEsol": 0.27, "RPBE": 0.26}, "in r²SCAN": {"parts": [{"part": "Mo interstitial", "neighbours": {"Mo": "1 at 2.34, 1 at 2.44", "Al": "1 at 2.39, 1 at 2.40, 1 at 2.42, 1 at 2.44"}}], "other atoms far off any site, with that distance": [["Al", 0.66]]}}, {"form": 6, "energy, eV": {"r²SCAN": 0.42, "PBEsol": 0.46, "RPBE": 0.46}, "in r²SCAN": {"parts": [{"part": "Mo interstitial", "neighbours": {"Al": "2 at 2.23, 2 at 2.54, 2 at 2.85", "Mo": "2 at 2.59"}}], "other atoms far off any site, with that distance": [["Al", 0.82], ["Al", 0.82]]}}, {"form": 7, "energy, eV": {"r²SCAN": 0.66, "PBEsol": 0.61, "RPBE": 0.61}, "in r²SCAN": {"parts": [{"part": "Mo interstitial", "neighbours": {"Mo": "1 at 2.15, 1 at 2.42", "Al": "1 at 2.42, 1 at 2.44, 1 at 2.87"}}], "other atoms far off any site, with that distance": [["Mo", 0.79], ["Al", 0.67]]}}], "hops, with energies likewise": [{"hop": 1, "from form": 5, "to form": 2, "moves": ["Mo goes 0.98 Å", "Al goes 0.84 Å, from Al's site to off the sites"], "saddle, eV": {"r²SCAN": 0.32, "PBEsol": 0.29, "RPBE": 0.27}, "note": "To within 0.15 Å, its saddle is also that of hop 2, and they share its rate in the diffusion."}, {"hop": 2, "from form": 5, "to form": 2, "moves": ["Mo goes 1.1 Å", "Al goes 0.97 Å, from Al's site to off the sites"], "saddle, eV": {"r²SCAN": 0.32, "PBEsol": 0.29, "RPBE": 0.27}, "note": "To within 0.15 Å, its saddle is also that of hop 1, and they share its rate in the diffusion."}, {"hop": 3, "from form": 2, "to form": 6, "moves": ["Mo goes 1.25 Å", "Al goes 1.23 Å along about ⟨1-20⟩, from off the sites to Al's site"], "saddle, eV": {"r²SCAN": 0.83, "PBEsol": 0.8, "RPBE": 0.76}, "r²SCAN Vineyard prefactor from form 1, THz": 2.4, "note": "To within 0.15 Å, its saddle is also that of hop 4, and they share its rate in the diffusion."}, {"hop": 4, "from form": 6, "to form": 5, "moves": ["Mo goes 1.38 Å"], "saddle, eV": {"r²SCAN": 0.83, "PBEsol": 0.8, "RPBE": 0.76}, "r²SCAN Vineyard prefactor from form 1, THz": 2.4, "note": "To within 0.15 Å, its saddle is also that of hop 3, and they share its rate in the diffusion."}, {"hop": 5, "from form": 2, "to form": 7, "moves": ["Mo goes 1.12 Å along about ⟨-111⟩", "Al goes 0.83 Å, from off the sites to Al's site"], "saddle, eV": {"r²SCAN": 0.88, "PBEsol": 0.78, "RPBE": 0.77}, "r²SCAN Vineyard prefactor from form 1, THz": 1.2}, {"hop": 6, "from form": 7, "to form": 7, "moves": ["Mo goes 0.91 Å along about ⟨101⟩"], "saddle, eV": {"r²SCAN": 0.96, "PBEsol": 0.85, "RPBE": 0.85}, "r²SCAN Vineyard prefactor from form 1, THz": 1.0}], "directions": {"along a": {"the hops in one period of r²SCAN's route, each in some orientation and sense": [6, 5, 3, 4, 1, 5], "limiting hop": {"r²SCAN": 6, "PBEsol": 6, "RPBE": 6}, "migration barrier, eV": {"r²SCAN": 0.96, "PBEsol": 0.85, "RPBE": 0.85, "spread": "0.11 eV, or 12% of their mean size"}, "each method's limiting saddle over the plain Mo interstitial, eV": {"r²SCAN": 0.67, "PBEsol": 0.58, "RPBE": 0.59}, "activation energy, with its formation, eV": {"r²SCAN": 6.62, "PBEsol": 6.16, "RPBE": 5.84, "spread": "0.79 eV, or 13% of their mean size"}, "r²SCAN migration volume": 5.9, "rates": {"r²SCAN unstable mode, i THz": 3.1, "r²SCAN Vineyard prefactor from form 1, in the fixed cell, THz": 1.0, "prefactor with thermal expansion, as used, THz": 6.5, "prefactor in a method with another limiting hop or lowest form, from r²SCAN's vibrations of those, with thermal expansion, as used, THz": {"PBEsol": 14.0, "RPBE": 14.0}, "log10 of the passages over one such saddle each way, per second, over the number of defects in the lowest form": {"100 °C": {"r²SCAN": -0.1, "PBEsol": 1.7, "RPBE": 1.7, "spread": 1.8}, "300 °C": {"r²SCAN": 4.4, "PBEsol": 5.7, "RPBE": 5.7, "spread": 1.3}, "400 °C": {"r²SCAN": 5.6, "PBEsol": 6.8, "RPBE": 6.8, "spread": 1.2}}}, "log10 of the defect's own diffusion coefficient at 300 °C, in cm²/s": {"r²SCAN": -10.9, "PBEsol": -9.9, "RPBE": -9.8}, "limiting saddle, in r²SCAN": {"moving atoms": [{"element": "Mo", "off the straight line": 0.04, "neighbours": {"Mo": "2 at 2.24", "Al": "2 at 2.44, 2 at 2.84"}}], "structure": {"elements, in order": "Al72Mo28", "positions": [[7.2458, 1.8175, -0.8829], [6.5167, 7.2659, 0.8829], [3.9747, 7.1295, 1.6546], [9.7878, 1.6811, -1.6546], [7.5629, 1.669, -7.1906], [6.1996, 7.1175, 7.1906], [8.8384, 1.7138, -4.5543], [4.9241, 7.1623, 4.5544], [7.2139, -1.7478, -0.8249], [6.5486, 3.7006, 0.825], [3.8698, 3.654, 1.7154], [9.8927, -1.7945, -1.7154], [7.672, -1.7932, -7.1518], [6.0905, 3.6553, 7.1517], [8.8217, -1.829, -4.5076], [4.9408, 3.6195, 4.5076], [11.8498, -0.0314, -0.8379], [11.1012, 5.4798, 0.9108], [8.4951, 5.4697, 1.7673], [8.0339, 5.4117, 8.0966], [5.7846, 5.4202, 2.7309], [3.4286, 5.4342, -2.7388], [6.9615, 5.4084, 5.3266], [9.5284, 5.4354, 4.5109], [7.2922, 5.4389, -0.9281], [6.4704, -0.0095, 0.9281], [3.8348, -0.0133, 1.7858], [9.9277, 5.4351, -1.7859], [7.6929, 5.4643, -7.1472], [6.0696, 0.0157, 7.1472], [8.5205, 5.9881, -4.4437], [5.2419, 0.5393, 4.4437], [11.8474, -3.62, -0.8807], [11.0901, 1.7928, 0.9184], [8.4877, 1.8367, 1.7709], [7.9831, 1.8192, 8.0799], [5.8157, 1.9513, 2.5333], [3.4167, 1.8183, -2.7639], [7.0791, 1.9517, 5.3826], [9.5648, 1.8346, 4.4898], [2.6982, 3.6046, -0.9124], [1.8575, 9.083, 0.7351], [5.8581, 3.6231, -8.0329], [5.3291, 3.6255, -1.8097], [10.3848, 3.649, 2.7108], [8.0678, 3.6488, -2.8194], [4.281, 3.6307, -4.5274], [6.8825, 3.5941, -5.3739], [11.9051, 3.6345, -0.7351], [11.0643, -1.8439, 0.9124], [8.4334, -1.823, 1.8097], [7.9044, 9.0715, 8.0329], [5.6947, 9.0973, 2.8193], [3.3777, -1.7994, -2.7108], [6.88, 9.0426, 5.3738], [9.4815, -1.8176, 4.5274], [2.6613, 0.0313, -0.9108], [1.9127, 5.417, 0.8379], [5.7287, -0.0367, -8.0966], [5.2675, 0.0213, -1.7673], [10.3339, -0.0142, 2.7388], [7.9779, -0.0282, -2.7309], [4.2341, -0.013, -4.5109], [6.8011, -0.0401, -5.3266], [2.6724, 7.2412, -0.9184], [1.9151, 1.8285, 0.8807], [5.7794, -3.6293, -8.08], [5.2748, 7.2852, -1.7709], [10.3458, 7.2668, 2.7639], [7.9467, -3.4971, -2.5332], [4.1976, 7.2831, -4.4898], [6.6833, -3.4967, -5.3827], [0.0, 7.2083, 0.0], [6.1347, 1.817, -3.3754], [7.6279, 7.2654, 3.3754], [0.0, 3.614, 0.0], [6.07, -1.7791, -3.3379], [7.6925, 3.6693, 3.3379], [4.6136, 5.4107, -0.0684], [10.6973, -0.0292, -3.323], [4.9863, 5.4541, -6.4783], [0.0, 0.0308, 0.0], [6.0967, 5.5008, -3.3684], [7.6658, 0.0523, 3.3684], [4.6007, 1.83, -0.0045], [10.6665, -3.5697, -3.3444], [4.9452, 1.7882, -6.4878], [9.1936, 3.6391, 0.0169], [8.8216, 3.6249, 6.4857], [2.8915, 8.821, 2.9924], [4.569, -1.8093, -0.0169], [10.871, 3.3725, -2.9925], [4.9409, -1.8235, -6.4857], [9.1489, -0.0378, 0.0685], [8.7762, 0.0057, 6.4784], [3.0652, 5.4192, 3.3231], [9.1618, -3.6184, 0.0045], [8.8174, 7.2366, 6.4878], [3.096, 1.8787, 3.3444], [3.6391, -1.2314, 4.9239]]}}}, "along b": {"the hops in one period of r²SCAN's route, each in some orientation and sense": [4, 1, 2, 4, 4, 1, 2, 4], "limiting hop": {"r²SCAN": 4, "PBEsol": 3, "RPBE": 4}, "migration barrier, eV": {"r²SCAN": 0.83, "PBEsol": 0.8, "RPBE": 0.76, "spread": "0.07 eV, or 9% of their mean size"}, "each method's limiting saddle over the plain Mo interstitial, eV": {"r²SCAN": 0.54, "PBEsol": 0.53, "RPBE": 0.51}, "activation energy, with its formation, eV": {"r²SCAN": 6.5, "PBEsol": 6.11, "RPBE": 5.75, "spread": "0.75 eV, or 12% of their mean size"}, "r²SCAN migration volume": 3.4, "rates": {"r²SCAN unstable mode, i THz": 4.1, "r²SCAN Vineyard prefactor from form 1, in the fixed cell, THz": 2.4, "prefactor with thermal expansion, as used, THz": 7.0, "prefactor in a method with another limiting hop or lowest form, from r²SCAN's vibrations of those, with thermal expansion, as used, THz": {"PBEsol": 15.0, "RPBE": 15.0}, "log10 of the passages over one such saddle each way, per second, over the number of defects in the lowest form": {"100 °C": {"r²SCAN": 1.6, "PBEsol": 2.4, "RPBE": 2.9, "spread": 1.3}, "300 °C": {"r²SCAN": 5.5, "PBEsol": 6.1, "RPBE": 6.5, "spread": 1.0}, "400 °C": {"r²SCAN": 6.6, "PBEsol": 7.2, "RPBE": 7.5, "spread": 0.9}}}, "log10 of the defect's own diffusion coefficient at 300 °C, in cm²/s": {"r²SCAN": -10.7, "PBEsol": -10.2, "RPBE": -9.9}, "limiting saddle, in r²SCAN": {"moving atoms": [{"element": "Mo", "off the straight line": 0.24, "neighbours": {"Al": "2 at 2.32, 1 at 2.47, 1 at 2.61, 1 at 2.75", "Mo": "1 at 2.41, 1 at 2.78, 1 at 2.89"}}], "structure": {"elements, in order": "Al72Mo28", "positions": [[7.2431, 1.8388, -0.8184], [6.465, 7.2565, 0.967], [3.8696, 7.2906, 1.7696], [9.8293, 1.8026, -1.8454], [7.6762, 1.8718, -7.1512], [6.0991, 7.2758, 7.1074], [8.8084, 0.7171, -4.3673], [4.8341, 7.2749, 4.5167], [7.223, -1.9484, -0.7989], [6.5068, 3.6802, 0.8894], [3.9128, 3.6318, 1.7314], [9.9186, -1.8504, -1.7132], [7.6777, -1.8304, -7.16], [6.1477, 3.6025, 7.1305], [8.8399, -1.8976, -4.5052], [4.9591, 3.5833, 4.51], [11.8752, 0.0143, -0.8693], [11.0744, 5.4754, 0.8697], [8.4704, 5.4687, 1.7956], [7.9787, 5.4694, 8.0654], [5.7606, 5.4491, 2.7735], [3.4023, 5.4862, -2.7216], [6.9347, 5.4444, 5.3467], [9.5006, 5.4882, 4.5039], [7.2405, 5.547, -0.8206], [6.5222, -0.0132, 0.8782], [3.939, 0.0767, 1.6736], [9.9669, 5.4709, -1.7226], [7.6791, 5.4956, -7.1869], [6.1136, 0.0224, 7.1149], [8.8496, 5.5367, -4.5216], [4.9712, 0.0799, 4.4828], [11.8779, -3.6185, -0.8816], [11.085, 1.8305, 0.8779], [8.4741, 1.8274, 1.7659], [8.01, 1.829, 8.0675], [5.8025, 1.8372, 2.6944], [3.4202, 1.8138, -2.7026], [6.9646, 1.8197, 5.3273], [9.5164, 1.8149, 4.5016], [2.6819, 3.6629, -0.8998], [1.9272, 9.1236, 0.8575], [5.7166, 3.6785, -8.1501], [5.2607, 3.647, -1.8014], [10.3243, 3.6509, 2.7139], [7.9803, 3.7508, -2.434], [4.1124, 3.6335, -4.4638], [6.3888, 3.8853, -5.4992], [11.8433, 3.6324, -0.9049], [11.0987, -1.8028, 0.8913], [8.4676, -1.8097, 1.7903], [7.9759, 9.0936, 8.0628], [5.7844, 9.1065, 2.7471], [3.4024, -1.8192, -2.726], [6.9292, 9.0887, 5.3422], [9.509, -1.7988, 4.516], [2.6724, 0.0075, -0.9042], [1.9246, 5.463, 0.8785], [5.7802, 0.0169, -8.0991], [5.2389, -0.0075, -1.7861], [10.357, 0.0109, 2.731], [7.8914, -0.1396, -2.3595], [4.2207, 0.0089, -4.4861], [6.6863, -0.0719, -5.4136], [2.6691, 7.2835, -0.8844], [1.9271, 1.8401, 0.8477], [5.7885, -3.6029, -8.1073], [5.25, 7.2655, -1.7883], [10.3262, 7.3037, 2.7236], [8.0105, -3.6354, -2.7059], [4.228, 7.2897, -4.5209], [6.8111, -3.62, -5.3456], [0.0144, 7.2884, 0.0116], [7.6482, 7.2776, 3.3804], [0.016, 3.6454, -0.0092], [6.111, -1.8346, -3.3448], [7.6651, 3.6385, 3.3547], [4.5928, 5.4677, -0.0107], [10.8158, -0.1017, -3.3025], [4.8882, 5.5176, -6.5375], [0.0035, 0.0326, -0.0289], [6.1237, 5.4549, -3.3652], [7.6763, 0.0221, 3.3572], [4.6098, 1.8467, -0.0306], [10.6979, -3.628, -3.3569], [4.9644, 1.849, -6.4916], [9.1662, 3.6555, 0.0206], [8.8246, 3.6432, 6.4833], [3.1826, 9.2488, 3.2389], [4.6032, -1.8099, -0.027], [10.7221, 3.6571, -3.395], [4.9643, -1.8008, -6.4986], [9.1821, -0.0028, 0.016], [8.8172, 0.0118, 6.4835], [3.0998, 5.3813, 3.3129], [9.1799, -3.6263, 0.0336], [8.8037, 7.2807, 6.4884], [3.0848, 1.8315, 3.326], [8.3875, 2.9728, -4.7374], [6.1694, 1.7823, -3.3224]]}}}, "along c": {"note": "In r²SCAN the lowest routes run no nearer than 79° to this direction, and count by their component. To go straight that way takes a higher hop.", "the hops in one period of r²SCAN's route, each in some orientation and sense": [6, 5, 3, 4, 1, 5], "limiting hop": {"r²SCAN": 6, "PBEsol": 6, "RPBE": 6}, "energies and rates": "the same as along a", "log10 of the defect's own diffusion coefficient at 300 °C, in cm²/s": {"r²SCAN": -12.4, "PBEsol": -11.4, "RPBE": -11.2}}}, "for reference, copper's vacancy, calculated alike": {"migration barrier, eV": {"r²SCAN": 0.81, "PBEsol": 0.82, "RPBE": 0.69}, "activation energy, with its formation, eV": {"r²SCAN": 1.96, "PBEsol": 2.07, "RPBE": 1.68}}, "doubts": ["Some of these results are doubtful; see the notes after them."], "notes_on_the_results": {"doubts": ["The potential's search left paths untried or unsettled that might be lower."]}, "run_times": ["r²SCAN relaxation of the crystal, and its stresses in each functional, in our DFT code (11 atoms): 208 s on 16 vCPUs (AMD EPYC).", "r²SCAN relaxation in our DFT code, 6 runs (99 to 100 atoms): 7 to 9 s each on one H200.", "r²SCAN single point, with a search for lower electronic states, in our DFT code, 6 runs (99 to 100 atoms): 14 to 24 s each on one H200.", "PBEsol single point, with a search for lower electronic states, in our DFT code, 6 runs (99 to 100 atoms): 11 to 12 s each on one H200.", "RPBE single point, with a search for lower electronic states, in our DFT code, 6 runs (99 to 100 atoms): 11 to 14 s each on one H200.", "r²SCAN vibrations in our DFT code, 2 runs (99 atoms): 23 to 25 s each on one H200.", "search for forms and paths on a learned potential (100 atoms): 5,570 s on 16 vCPUs (AMD EPYC).", "r²SCAN single points on proposed structures in our DFT code, 8 runs (100 atoms): 13 to 16 s each on one H100.", "r²SCAN relaxation in our DFT code, 4 runs (100 atoms): 10 to 15 s each on one H100.", "r²SCAN climbing-image elastic band in our DFT code, 8 runs (100 atoms): 23 to 37 s each on one H100.", "r²SCAN single point, with a search for lower electronic states, in our DFT code, 8 runs (100 atoms): 18 to 27 s each on one H100.", "PBEsol single point, with a search for lower electronic states, in our DFT code, 8 runs (100 atoms): 13 to 22 s each on one H100.", "RPBE single point, with a search for lower electronic states, in our DFT code, 8 runs (100 atoms): 13 to 24 s each on one H100.", "r²SCAN vibrations, for some of the atoms, in our DFT code, 5 runs (100 atoms): 2,879 to 6,113 s each on 16 vCPUs (AMD EPYC, Intel Xeon).", "r²SCAN vibrations, for some of the atoms, in our DFT code, 18 runs (100 atoms): 75 to 98 s each on one H100."]}